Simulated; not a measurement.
{"formula": "Cm(BF4)3", "space_group": "P6_3/m", "property": "magnetic ground state among collinear orders", "method": {"name": "r²SCAN", "program": "dft", "known_error": "On compounds of Ce, Yb and the actinides in our tests, it told rightly whether a magnet has a net moment or is an antiferromagnet in 29 of 41, and gave moments to 30 of 43 that have no magnetic order."}, "notes": ["The moments are spins alone, and a site's is that within a sphere whose radius is about 0.4 of its atom's shortest bond.", "The values with spin–orbit coupling rest on a further run, with no atom moved and the spins started along c. All the others leave it out.", "Nearly all the compounds of Cm from which the hull is built are copies of like elements' compounds, so a missing competing phase is likelier than usual.", "The gap of a halide in r²SCAN is typically 25 to 35% too narrow, by our tests.", "With spin–orbit coupling a gap in r²SCAN is usually too narrow, so it needn't be nearer the real one than the gap without."], "caution": "Some of these results are doubtful; see the notes after them.", "structure": {"cell": {"a": 9.004, "c": 5.773}, "sites": [["Cm", "2c", "1/3", "2/3", 0.25], ["B", "6h", 0.3835, 0.0925, 0.25], ["F", "6h", 0.0276, 0.4715, 0.25], ["F", "6h", 0.2133, 0.0154, 0.25], ["F", "12i", 0.2001, 0.742, 0.5522]], "relaxed_in": "r²SCAN", "starting_structure": "a guess, made by putting other elements into another crystal's structure, with its cell estimated from like compounds, by learned potentials and a fit to DFT's volumes"}, "values": {"magnetic_order": "ferromagnetic", "kind_of_order_is_decided_in_this_method": false, "net_moment_μB_per_formula_unit": 7.0, "magnetisation_T": 0.4, "site_moments_μB": {"Cm": 6.53}, "with_spin_orbit": {"sizes_of_spin_moments_μB": {"Cm": 6.35}, "net_spin_moment_μB_per_formula_unit": 6.84}, "without_it_on_the_same_k_points": {"sizes_of_spin_moments_μB": {"Cm": 6.53}, "net_spin_moment_μB_per_formula_unit": 7.0}, "list_of_orders": [{"order": "spins opposed in all of the Cm–Cm pairs at 5.77 Å and half at 5.95 Å", "energy_meV_per_magnetic_atom": -0.1}, {"order": "spins opposed in none of the Cm–Cm pairs at 5.77 Å and 2/3 at 5.95 Å", "energy_meV_per_magnetic_atom": 0.0}, {"order": "spins opposed in none of the Cm–Cm pairs at 5.77 Å and 1/3 at 5.95 Å", "energy_meV_per_magnetic_atom": 0.0}, {"order": "spins opposed in none of the Cm–Cm pairs at 5.77 Å and all at 5.95 Å", "energy_meV_per_magnetic_atom": 0.0}, {"order": "parallel spins", "energy_meV_per_magnetic_atom": 0}]}, "ground_state": {"method": "r²SCAN", "program": "dft", "energy_above_hull_meV_per_atom": 0}, "notes_on_the_results": {"notes": ["By their coarse meshes of k-points, the list's energies can be several meV off.", "The lowest orders that were compared lie within 1 meV per magnetic atom of each other, so in this method the crystal would order only below about 10 K, if at all, unless other pairs of spins couple more strongly.", "The magnetic order is undecided, since the lowest states are too close to rank with confidence. One of them has opposed spins and no net moment, and the values are for another.", "This is the lowest state found from five collinear starts. The list's distances and energies, per Cm, are from rougher runs with fewer k-points, on the structure relaxed from parallel spins. The differences below zero are too small for those runs to tell, and the lowest had no final run."]}}